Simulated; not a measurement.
{"material": "P2₁/c TaON(11-1) on Pnma Ca₂GeO₄(101)", "family": "junctions of semiconductors and insulators", "design": {"substrate": "Ca2GeO4", "film": "TaON", "fit": 1}, "method": "One abrupt interface between two stoichiometric slabs in vacuum, at 0 K, with the film strained to the substrate. Indices are on the axes of each space group's standard setting. Each crystal was relaxed beforehand in r²SCAN+rVV10 in VASP. The learned potential PET-MAD ranked its faces and endings, and with D3 chose the arrangement, and but for magnetic metals and some other magnets set the film's thinning and inner displacements and each slab's far face, which DFT holds as they are. r²SCAN+rVV10 in our DFT code (PAW, 480 eV, dipole correction) relaxed up to 6 Å on each side of the interface, and the same atoms of each slab alone, for up to three pairs of endings. The values are those of the pair with the highest work of separation less the cost of its two cuts, which is the potential's less what the bare slabs gain in DFT. Band edges are those of the unstrained bulk crystals in HSE06, plus any spin–orbit shift from r²SCAN in VASP, lined up by the atoms' potentials in each slab's middle, and followed to the interface along any field there.", "check_against_measurements": {"summary": "The valence offsets were compared with published measurements on 103 pairs, whatever face was measured, and the conduction offsets on 40, many of them derived from measured gaps. They were 0.91 and 0.93 eV off (root mean square). Half of the valence offsets were within 0.38 eV, but 19 missed by over 1 eV, and the worst by 3.9 eV. Sorted afterwards, those with a face that is said to be made neutral by a partly filled plane, or with a warning of a field, did no better than predicting no change, and those with a gap of over 6 eV were about 1.2 eV off. The work and the dipole are unchecked. About a fifth of the library was added after this comparison: most of its magnets, ordered alloys and semimetals, every crystal of over 24 atoms, and those with Pr, Nd or a noble gas.", "properties": {"valence offset": {"bar": "missed, with a mean error in a change of 0.92 eV, against a bar of 0.35 and 1.76 for predicting no change", "least_change_taken_as_resolved": "0.95 eV"}, "conduction offset": {"bar": "missed, with a mean error in a change of 0.70 eV, against a bar of 0.35 and 1.42 for predicting no change", "least_change_taken_as_resolved": "0.95 eV"}}}, "warnings": ["Only those faces of Ca₂GeO₄ that have small cells were tried, so it may have one of lower energy.", "Nothing tests how far the two crystals would react in time, or whether this interface could be grown. Other faces, endings or oxygen contents can give very different values."], "caution": "Some of these results are doubtful; see the notes after them.", "substrate": {"formula": "Ca2GeO4", "space_group": "Pnma", "lattice_lengths_A": [11.354, 6.769, 5.237], "face": "(101)", "cells_in_the_ending": 1, "outer_planes_before_relaxing": "Ca₂, O₃ at 0.6 Å, Ca₂O at 1.3 Å, GeO₂ at 1.6 Å (the cut goes through a plane of Ca₄, and leaves it partly filled, with Ca₂)", "on_the_relaxed_bare_face": "each element's outermost atom lies at a depth of 0.0 Å for Ca, 0.3 Å for O and 1.1 Å for Ge", "hse06_gap_eV": 5.45, "r2scan_rvv10_gap_without_spin_orbit_coupling_eV": 4.23, "spin_orbit_coupling_included": true, "bare_ionisation_energy_eV": 5.49, "bare_electron_affinity_eV": 0.04}, "film": {"formula": "TaON", "space_group": "P2_1/c", "lattice_lengths_A": [4.957, 5.031, 5.174], "face": "(11-1)", "cells_in_the_ending": 1, "outer_planes_before_relaxing": "O, N₂ at 0.4 Å, Ta₂O at 1.0 Å, Ta₂O at 1.4 Å", "on_the_relaxed_bare_face": "each element's outermost atom lies at a depth of 0.0 Å for O, 0.2 Å for N and 0.7 Å for Ta", "note": "The lattice lengths are the unstrained crystal's, and the bare levels the strained film's.", "hse06_gap_eV": 3.08, "r2scan_rvv10_gap_without_spin_orbit_coupling_eV": 2.31, "spin_orbit_coupling_included": true, "bare_ionisation_energy_eV": 7.27, "bare_electron_affinity_eV": 4.2}, "fit": "2 cells of TaON(11-1) on 1 of Ca₂GeO₄(101), with [101] along [010], in 84.6 Å² and 256 atoms; the film is strained by +3.8% and −1.8% in the plane and −0.5% along its normal", "values": {"valence_offset_eV": 1.68, "conduction_offset_eV": -0.69, "work_of_separation_J_per_m2": 1.39, "shortest_distance_across_A": 2.05, "interface_dipole_eV": 3.46, "alignment": "straddling (type I), with the lower conduction edge in TaON and the higher valence edge in TaON"}, "standard_errors": {}, "definitions": {"valence_offset_eV": "The film's valence edge less the substrate's.", "conduction_offset_eV": "The film's conduction edge less the substrate's.", "work_of_separation_J_per_m2": "The energy to part the interface into two relaxed slabs, with the film still strained.", "shortest_distance_across_A": "The shortest distance between an atom of the substrate and one of the film.", "interface_dipole_eV": "How far joining raises the film's levels against the substrate's, from where a common vacuum level puts them."}, "search": ["the learned potential PET-MAD, with D3's dispersion, relaxed 32 placings, and has a work of separation of 1.40 J/m² for this one", "Ca₂GeO₄ ends, before relaxing and in one cell of its face, in Ca₂, O₃ at 0.6 Å, Ca₂O at 1.3 Å, GeO₂ at 1.6 Å (the cut goes through a plane of Ca₄, and leaves it partly filled, with Ca₂)", "TaON ends, before relaxing and in one cell of its face, in O, N₂ at 0.4 Å, Ta₂O at 1.0 Å, Ta₂O at 1.4 Å"], "other_endings": [], "bonding": "shortest distance across 2.05 Å (Ta–O, the film's atom first); contacts within 1.17 times their covalent radii and 0.7 Å of both atoms' shortest: Ta–O 4.7 per nm² at 2.05–2.36 Å, O–Ca 5.9 per nm² at 2.13–2.73 Å, N–Ca 3.5 per nm² at 2.40–2.59 Å", "structure": {"cell_A": [[6.769, 0.0, 0.0], [0.0, 12.504, 0.0], [0.0, 0.0, 50.4]], "symbols": "Ca Ca O O O O Ca Ca O O Ge O O Ge Ge O O Ge O O Ca Ca O O O O Ca Ca Ca Ca O O O O Ca Ca O O Ge O O Ge Ge O O Ge O O Ca Ca O O O O Ca Ca Ca Ca O O O O Ca Ca O O Ge O O Ge Ge O O Ge O O Ca Ca O O O O Ca Ca Ca Ca O O O O Ca Ca O O Ge O O Ge Ge O O Ge O O Ca Ca O O O O Ca Ca O N N Ta O Ta Ta O Ta N N O O N N Ta O Ta Ta O Ta N N O O N N Ta O Ta Ta O Ta N N O O N N Ta O Ta Ta O Ta N N O O N N Ta O Ta Ta O Ta N N O O N N Ta O Ta Ta O Ta N N O O N N Ta O Ta Ta O Ta N N O O N N Ta O Ta Ta O Ta N N O O N N Ta O Ta Ta O Ta N N O O N N Ta O Ta Ta O Ta N N O O N N Ta O Ta Ta O Ta N N O O N N Ta O Ta Ta O Ta N N O", "substrate_atoms": 112, "positions_from_the_learned_potential_A": [[0.32, 3.78, 6.88], [6.44, 10.45, 6.88], [3.22, 12.42, 7.2], [0.24, 0.03, 7.17], [1.69, 5.33, 7.25], [5.29, 4.87, 7.64], [5.0, 0.87, 8.09], [5.07, 7.02, 8.28], [5.12, 9.33, 8.22], [1.43, 10.27, 8.09], [1.76, 12.03, 8.03], [3.73, 2.65, 8.83], [6.49, 2.7, 8.71], [1.7, 5.99, 8.83], [5.06, 3.75, 9.01], [3.09, 7.0, 9.26], [0.32, 7.03, 9.23], [5.06, 10.13, 9.78], [5.1, 11.91, 9.74], [1.72, 0.13, 9.71], [1.73, 2.52, 9.98], [1.67, 8.89, 9.94], [1.68, 4.82, 10.18], [5.08, 4.58, 10.56], [3.64, 9.83, 10.77], [6.46, 9.8, 10.81], [0.02, 5.94, 11.36], [0.04, 12.14, 11.3], [3.38, 12.17, 11.31], [3.36, 5.93, 11.37], [3.1, 1.98, 11.91], [0.29, 1.98, 11.89], [1.69, 7.42, 12.0], [5.08, 7.03, 12.47], [5.08, 3.03, 12.62], [5.08, 9.31, 12.69], [5.08, 11.73, 12.89], [1.69, 12.33, 12.92], [1.69, 1.61, 12.92], [3.68, 4.85, 13.46], [6.48, 4.85, 13.46], [1.69, 8.16, 13.57], [5.08, 5.88, 13.83], [3.09, 9.19, 13.95], [0.29, 9.19, 13.95], [5.08, 12.43, 14.49], [5.08, 1.71, 14.49], [1.69, 2.31, 14.52], [1.69, 4.73, 14.71], [1.69, 11.01, 14.79], [1.69, 7.01, 14.93], [5.08, 6.64, 15.4], [3.68, 12.05, 15.51], [6.48, 12.05, 15.51], [0.0, 8.12, 16.08], [0.0, 1.86, 16.08], [3.38, 1.86, 16.08], [3.38, 8.12, 16.08], [3.09, 4.18, 16.65], [0.29, 4.18, 16.65], [1.69, 9.59, 16.76], [5.08, 9.23, 17.23], [5.08, 5.22, 17.37], [5.08, 11.51, 17.45], [5.08, 1.42, 17.64], [1.69, 2.02, 17.67], [1.69, 3.8, 17.67], [3.68, 7.05, 18.21], [6.48, 7.05, 18.21], [1.69, 10.36, 18.33], [5.08, 8.07, 18.59], [3.09, 11.38, 18.71], [0.29, 11.38, 18.71], [5.08, 2.12, 19.24], [5.08, 3.91, 19.25], [1.69, 4.5, 19.28], [1.69, 6.92, 19.47], [1.69, 0.7, 19.55], [1.69, 9.2, 19.69], [5.07, 8.87, 20.14], [3.67, 1.72, 20.27], [6.48, 1.68, 20.25], [0.07, 10.28, 20.89], [6.75, 4.0, 20.84], [3.37, 4.1, 20.92], [3.4, 10.19, 20.97], [2.95, 6.39, 21.31], [0.16, 6.26, 21.15], [1.89, 11.35, 22.18], [5.2, 11.29, 22.29], [5.06, 7.28, 21.94], [5.05, 1.08, 22.0], [5.13, 3.27, 22.59], [1.6, 4.28, 22.44], [1.49, 6.07, 22.29], [3.78, 9.02, 23.17], [6.57, 8.93, 22.68], [2.15, 12.38, 23.63], [5.29, 9.87, 23.4], [3.63, 0.79, 23.72], [0.74, 0.94, 23.56], [4.82, 4.18, 24.07], [4.81, 5.82, 23.53], [1.4, 6.97, 23.73], [1.59, 9.21, 24.2], [1.24, 3.02, 24.34], [2.12, 11.3, 25.09], [6.07, 10.4, 24.89], [3.25, 4.01, 24.9], [6.08, 4.12, 25.29], [3.11, 6.27, 24.86], [5.72, 0.05, 24.64], [1.53, 0.13, 43.52], [5.25, 11.83, 43.28], [3.29, 2.35, 43.24], [3.37, 0.37, 42.8], [3.12, 10.67, 42.84], [1.8, 3.72, 42.56], [5.13, 3.04, 42.28], [0.35, 2.18, 42.51], [0.02, 0.17, 42.29], [0.35, 10.67, 41.8], [4.94, 1.16, 41.59], [2.36, 0.35, 41.17], [1.54, 3.99, 40.66], [5.53, 3.35, 40.28], [0.02, 0.09, 40.12], [3.66, 4.27, 39.76], [3.32, 2.31, 39.54], [5.38, 1.41, 39.54], [1.94, 0.79, 39.32], [3.99, 12.42, 39.22], [0.23, 4.24, 39.07], [0.54, 2.15, 38.78], [1.74, 11.38, 38.59], [5.7, 10.71, 38.24], [5.12, 1.75, 37.57], [2.31, 1.05, 37.22], [0.11, 4.05, 37.04], [0.41, 1.93, 36.74], [0.09, 0.0, 36.5], [2.11, 11.67, 36.47], [5.44, 10.97, 36.3], [4.07, 3.88, 36.27], [3.75, 1.95, 36.02], [4.05, 12.34, 35.73], [1.85, 2.83, 35.54], [5.81, 2.14, 35.19], [1.84, 11.93, 34.52], [5.8, 11.23, 34.17], [3.61, 1.73, 33.99], [3.9, 12.12, 33.69], [0.19, 3.93, 33.45], [2.22, 3.1, 33.42], [5.55, 2.4, 33.25], [0.8, 1.56, 33.22], [0.47, 12.13, 32.97], [4.16, 3.77, 32.68], [5.34, 0.51, 32.49], [2.53, 12.32, 32.14], [1.95, 3.36, 31.47], [5.93, 2.68, 31.14], [0.35, 11.91, 30.94], [4.04, 3.57, 30.64], [3.68, 1.65, 30.42], [5.73, 0.79, 30.42], [2.27, 0.07, 30.18], [4.3, 11.76, 30.19], [0.61, 3.58, 29.95], [0.89, 1.48, 29.62], [2.09, 10.69, 29.39], [2.69, 3.89, 29.08], [5.39, 1.1, 28.54], [2.66, 0.33, 28.11], [0.54, 3.41, 27.9], [0.78, 1.32, 27.55], [0.46, 11.88, 27.18], [2.51, 11.07, 27.15], [2.54, 4.05, 27.14], [4.45, 3.27, 27.24], [4.15, 1.25, 27.06], [4.4, 11.85, 26.5], [2.27, 2.16, 26.47], [6.08, 1.52, 26.19], [4.92, 6.38, 43.52], [1.87, 5.58, 43.28], [6.67, 8.61, 43.24], [6.75, 6.63, 42.8], [6.5, 4.42, 42.84], [5.19, 9.97, 42.56], [1.75, 9.29, 42.28], [3.74, 8.43, 42.51], [3.41, 6.42, 42.29], [3.74, 4.42, 41.8], [1.56, 7.42, 41.59], [5.74, 6.61, 41.17], [4.92, 10.24, 40.66], [2.14, 9.6, 40.28], [3.4, 6.34, 40.12], [0.27, 10.53, 39.76], [6.71, 8.56, 39.54], [1.99, 7.66, 39.54], [5.33, 7.04, 39.32], [0.6, 6.17, 39.22], [3.61, 10.49, 39.07], [3.92, 8.4, 38.78], [5.12, 5.13, 38.59], [2.32, 4.46, 38.24], [1.74, 8.0, 37.57], [5.7, 7.3, 37.22], [3.5, 10.3, 37.04], [3.79, 8.19, 36.74], [3.47, 6.25, 36.5], [5.49, 5.42, 36.47], [2.06, 4.72, 36.3], [0.69, 10.13, 36.27], [0.36, 8.2, 36.02], [0.67, 6.09, 35.73], [5.23, 9.08, 35.54], [2.43, 8.39, 35.19], [5.23, 5.68, 34.52], [2.42, 4.98, 34.17], [0.22, 7.98, 33.99], [0.52, 5.87, 33.69], [3.58, 10.19, 33.45], [5.6, 9.35, 33.42], [2.16, 8.65, 33.25], [4.18, 7.81, 33.22], [3.86, 5.88, 32.97], [0.77, 10.02, 32.68], [1.96, 6.76, 32.49], [5.92, 6.07, 32.14], [5.34, 9.61, 31.47], [2.56, 8.95, 31.12], [3.74, 5.68, 30.94], [0.65, 9.82, 30.61], [0.31, 7.89, 30.44], [2.35, 7.05, 30.42], [5.68, 6.35, 30.18], [0.93, 5.52, 30.22], [4.0, 9.84, 29.88], [4.31, 7.75, 29.58], [5.49, 4.44, 29.44], [6.08, 10.06, 29.02], [2.0, 7.42, 28.54], [6.15, 6.52, 28.14], [3.91, 9.72, 27.8], [4.25, 7.63, 27.52], [3.99, 5.66, 27.03], [5.98, 4.7, 27.26], [5.83, 10.3, 27.03], [1.06, 9.55, 26.89], [0.83, 7.42, 27.03], [1.21, 5.54, 26.51], [5.75, 8.33, 26.48], [2.76, 7.89, 26.19]], "relaxed_positions_A": [[0.32, 3.78, 6.88], [6.44, 10.45, 6.88], [3.22, 12.42, 7.2], [0.24, 0.03, 7.17], [1.69, 5.33, 7.25], [5.29, 4.87, 7.64], [5.0, 0.87, 8.09], [5.07, 7.02, 8.28], [5.12, 9.33, 8.22], [1.43, 10.27, 8.09], [1.76, 12.03, 8.03], [3.73, 2.65, 8.83], [6.49, 2.7, 8.71], [1.7, 5.99, 8.83], [5.06, 3.75, 9.01], [3.09, 7.0, 9.26], [0.32, 7.03, 9.23], [5.06, 10.13, 9.78], [5.1, 11.91, 9.74], [1.72, 0.13, 9.71], [1.73, 2.52, 9.98], [1.67, 8.89, 9.94], [1.68, 4.82, 10.18], [5.08, 4.58, 10.56], [3.64, 9.83, 10.77], [6.46, 9.8, 10.81], [0.02, 5.94, 11.36], [0.04, 12.14, 11.3], [3.38, 12.17, 11.31], [3.36, 5.93, 11.37], [3.1, 1.98, 11.91], [0.29, 1.98, 11.89], [1.69, 7.42, 12.0], [5.08, 7.03, 12.47], [5.08, 3.03, 12.62], [5.08, 9.31, 12.69], [5.08, 11.73, 12.89], [1.69, 12.33, 12.92], [1.69, 1.61, 12.92], [3.68, 4.85, 13.46], [6.48, 4.85, 13.46], [1.69, 8.16, 13.57], [5.08, 5.88, 13.83], [3.09, 9.19, 13.95], [0.29, 9.19, 13.95], [5.08, 12.43, 14.49], [5.08, 1.71, 14.49], [1.69, 2.31, 14.52], [1.69, 4.73, 14.71], [1.69, 11.01, 14.79], [1.69, 7.01, 14.93], [5.08, 6.64, 15.4], [3.68, 12.05, 15.51], [6.48, 12.05, 15.51], [0.0, 8.12, 16.08], [0.0, 1.86, 16.08], [3.38, 1.86, 16.08], [3.38, 8.12, 16.08], [3.09, 4.18, 16.65], [0.29, 4.18, 16.65], [1.69, 9.59, 16.76], [5.08, 9.23, 17.23], [5.08, 5.22, 17.37], [5.08, 11.51, 17.45], [5.08, 1.42, 17.64], [1.69, 2.02, 17.67], [1.69, 3.8, 17.67], [3.68, 7.05, 18.21], [6.48, 7.05, 18.21], [1.69, 10.36, 18.33], [5.08, 8.07, 18.59], [3.09, 11.38, 18.71], [0.29, 11.38, 18.71], [5.08, 2.12, 19.24], [5.08, 3.91, 19.25], [1.69, 4.5, 19.28], [1.69, 6.92, 19.47], [1.69, 0.7, 19.55], [1.69, 9.2, 19.69], [5.08, 8.87, 20.14], [3.68, 1.72, 20.27], [6.48, 1.68, 20.23], [0.08, 10.28, 20.91], [6.76, 3.99, 20.85], [3.39, 4.11, 20.95], [3.4, 10.18, 20.99], [2.94, 6.4, 21.29], [0.15, 6.25, 21.15], [1.89, 11.34, 22.18], [5.2, 11.27, 22.27], [5.05, 7.28, 21.96], [5.06, 1.05, 22.0], [5.16, 3.24, 22.59], [1.6, 4.28, 22.44], [1.49, 6.07, 22.28], [3.78, 9.03, 23.16], [6.57, 8.92, 22.68], [2.14, 12.37, 23.63], [5.29, 9.87, 23.41], [3.63, 0.78, 23.71], [0.74, 0.94, 23.55], [4.8, 4.16, 24.06], [4.74, 5.78, 23.48], [1.4, 6.98, 23.72], [1.59, 9.2, 24.23], [1.2, 3.01, 24.36], [2.12, 11.3, 25.09], [6.07, 10.4, 24.89], [3.24, 3.97, 24.9], [6.06, 4.16, 25.29], [3.07, 6.23, 24.87], [5.72, 0.05, 24.65], [1.52, 0.13, 43.52], [5.24, 11.82, 43.28], [3.28, 2.35, 43.24], [3.36, 0.37, 42.8], [3.11, 10.67, 42.84], [1.79, 3.72, 42.56], [5.12, 3.04, 42.28], [0.34, 2.17, 42.5], [0.01, 0.17, 42.28], [0.34, 10.67, 41.8], [4.93, 1.16, 41.58], [2.35, 0.35, 41.17], [1.53, 3.99, 40.66], [5.52, 3.35, 40.27], [0.01, 0.09, 40.12], [3.65, 4.27, 39.76], [3.31, 2.31, 39.54], [5.37, 1.41, 39.54], [1.93, 0.78, 39.32], [3.98, 12.42, 39.22], [0.22, 4.24, 39.07], [0.53, 2.15, 38.78], [1.73, 11.38, 38.58], [5.69, 10.71, 38.24], [5.11, 1.74, 37.57], [2.3, 1.05, 37.22], [0.1, 4.04, 37.04], [0.4, 1.93, 36.74], [0.08, -0.0, 36.5], [2.1, 11.67, 36.47], [5.43, 10.97, 36.3], [4.06, 3.88, 36.26], [3.74, 1.94, 36.02], [4.04, 12.34, 35.73], [1.84, 2.83, 35.54], [5.8, 2.14, 35.19], [1.84, 11.93, 34.52], [5.79, 11.23, 34.17], [3.6, 1.72, 33.98], [3.89, 12.12, 33.69], [0.18, 3.93, 33.45], [2.21, 3.09, 33.42], [5.54, 2.4, 33.25], [0.79, 1.56, 33.21], [0.46, 12.13, 32.97], [4.15, 3.77, 32.68], [5.33, 0.51, 32.49], [2.52, 12.32, 32.14], [1.94, 3.36, 31.47], [5.92, 2.69, 31.15], [0.35, 11.91, 30.93], [4.04, 3.58, 30.64], [3.67, 1.65, 30.41], [5.72, 0.79, 30.43], [2.27, 0.07, 30.19], [4.29, 11.76, 30.19], [0.6, 3.58, 29.95], [0.88, 1.47, 29.63], [2.09, 10.68, 29.38], [2.68, 3.87, 29.09], [5.4, 1.1, 28.54], [2.64, 0.34, 28.1], [0.54, 3.41, 27.9], [0.75, 1.32, 27.56], [0.44, 11.86, 27.2], [2.5, 11.06, 27.15], [2.53, 4.03, 27.15], [4.45, 3.25, 27.24], [4.13, 1.24, 27.06], [4.4, 11.84, 26.52], [2.25, 2.15, 26.47], [6.09, 1.53, 26.18], [4.91, 6.38, 43.52], [1.86, 5.57, 43.28], [6.66, 8.6, 43.24], [6.74, 6.62, 42.8], [6.49, 4.42, 42.84], [5.18, 9.97, 42.56], [1.74, 9.29, 42.28], [3.73, 8.43, 42.5], [3.4, 6.42, 42.28], [3.73, 4.41, 41.8], [1.55, 7.41, 41.58], [5.73, 6.6, 41.17], [4.91, 10.24, 40.66], [2.13, 9.6, 40.27], [3.39, 6.34, 40.12], [0.26, 10.52, 39.76], [6.7, 8.56, 39.54], [1.98, 7.66, 39.54], [5.32, 7.04, 39.32], [0.59, 6.17, 39.22], [3.6, 10.49, 39.07], [3.91, 8.4, 38.78], [5.11, 5.12, 38.58], [2.31, 4.46, 38.24], [1.73, 8.0, 37.57], [5.69, 7.3, 37.22], [3.49, 10.3, 37.04], [3.78, 8.18, 36.74], [3.46, 6.25, 36.5], [5.48, 5.41, 36.47], [2.05, 4.72, 36.3], [0.68, 10.13, 36.26], [0.35, 8.2, 36.02], [0.66, 6.09, 35.73], [5.22, 9.08, 35.54], [2.42, 8.39, 35.19], [5.22, 5.68, 34.52], [2.41, 4.98, 34.17], [0.21, 7.98, 33.98], [0.51, 5.86, 33.69], [3.57, 10.18, 33.45], [5.59, 9.35, 33.42], [2.15, 8.65, 33.25], [4.17, 7.81, 33.21], [3.85, 5.88, 32.97], [0.76, 10.02, 32.68], [1.95, 6.76, 32.49], [5.91, 6.07, 32.14], [5.33, 9.61, 31.47], [2.55, 8.95, 31.12], [3.74, 5.68, 30.93], [0.64, 9.83, 30.61], [0.3, 7.9, 30.44], [2.34, 7.05, 30.43], [5.68, 6.35, 30.19], [0.92, 5.51, 30.22], [3.99, 9.82, 29.89], [4.3, 7.74, 29.58], [5.49, 4.44, 29.44], [6.07, 10.05, 29.02], [2.01, 7.41, 28.54], [6.14, 6.53, 28.13], [3.89, 9.7, 27.8], [4.23, 7.63, 27.52], [3.97, 5.65, 27.04], [5.97, 4.7, 27.27], [5.82, 10.28, 27.04], [1.06, 9.53, 26.89], [0.82, 7.41, 27.04], [1.2, 5.52, 26.51], [5.75, 8.32, 26.47], [2.77, 7.89, 26.16]], "largest_force_eV_per_A": 0.077}, "notes_on_the_results": {"warnings": ["Ca₂GeO₄'s bare levels, and so the dipole, are those of its partly filled plane, and may be far from a real surface's. So may the line-up, where the crystals hardly bond.", "The joined cell has rearranged, moving an atom of Ca in Ca₂GeO₄ by 2.5 Å, and another search could end elsewhere."]}, "run_times": ["structure search with the learned potential PET-MAD and D3 (256 atoms): 728 s on 16 vCPUs (AMD EPYC).", "r²SCAN+rVV10 potentials and edges of a bulk crystal in our DFT code, 2 runs (12 to 28 atoms): 6 to 8 s each on 16 vCPUs (AMD EPYC).", "HSE06 band edges of a bulk crystal in our DFT code (28 atoms): 22 s on 60 vCPUs (AMD EPYC).", "HSE06 band edges of a bulk crystal in our DFT code (12 atoms): 8 s on 16 vCPUs (AMD EPYC).", "r²SCAN+rVV10 relaxation of a slab in our DFT code, 3 runs (112 to 256 atoms): 140 to 1,315 s each on 16 vCPUs (AMD EPYC, Intel Xeon).", "r²SCAN+rVV10 single point of a slab in our DFT code, 3 runs (112 to 256 atoms): 91 to 465 s each on 16 vCPUs (Intel Xeon)."]}